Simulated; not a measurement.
{"series": "Diffusion of S in place of Rh, with one Rh vacancy, along grain boundaries of RhAl (CsCl type)", "what_changes": "the boundary", "about": "These values are gathered from the members' own records, and the series may have further members that aren't given here. A pair of members is compared in the methods that have both. The methods disagree on it if two put it in opposite orders, each by more than any stated margin, and it's otherwise too close to tell if one is within that margin. Signs are counted likewise. A percentage is null where the mean size is within the margin. Agreement between methods doesn't show that they're right.", "quantities": [{"quantity": "migration barrier in the easiest direction, in eV", "methods_and_checks": ["r²SCAN forms and saddles in the DFT code, from a learned potential's search, with the other methods as single points on those structures, scaled to their own lattices. They're at 0 K, with one defect in a small periodic cell. Each migration barrier counts from the lowest state in its own cell, so a boundary that binds the mover can have a higher one than the crystal and still carry more. A migration barrier leaves out the cost of forming the defect. Antisites weren't sought beside a guest, while one of the host's own defects stands for any small group that was found with that atom less or more. Too few measurements could be compared to pass or fail our migration barriers in conducting compounds. The mean error of r²SCAN was 1.56 eV for 3 loosely measured activation energies of guests in films of TiN (205% of their size, with all of ours too high). Such measurements disagree widely, and a film may have open gaps between its grains."], "members": [{"member": "Σ3 (112)[1-10] symmetric tilt boundary", "r²SCAN": 3.39, "PBEsol": 3.22, "RPBE": 2.91}, {"member": "Σ5 (310)[001] symmetric tilt boundary", "r²SCAN": 2.07, "PBEsol": 1.95, "RPBE": 1.81}, {"member": "Σ3 (111)[1-10] symmetric tilt boundary", "note": "For S in place of Rh, with one Rh vacancy, at the boundary: its route along [1-10] passes a form with an atom on another element's site, and such routes weren't sought systematically.", "r²SCAN": 1.82, "PBEsol": 1.8, "RPBE": 1.57}], "agreement": {"margin": 0.05, "all methods": {"on_each_member's_sign": {"agree": 3, "disagree": 0}, "on_each_pair's_order": {"agree": 3, "disagree": 0}}, "PBEsol against r²SCAN": {"on_each_member's_sign": {"agree": 3, "disagree": 0}, "on_each_pair's_order": {"agree": 3, "disagree": 0}, "mean_difference": -0.103, "mean_absolute_difference_as_percent_of_the_mean_size": 4.3, "mean_absolute_difference_in_changes_between_members_as_percent_of_their_mean_size": 9.6}, "RPBE against r²SCAN": {"on_each_member's_sign": {"agree": 3, "disagree": 0}, "on_each_pair's_order": {"agree": 3, "disagree": 0}, "mean_difference": -0.33, "mean_absolute_difference_as_percent_of_the_mean_size": 13.6, "mean_absolute_difference_in_changes_between_members_as_percent_of_their_mean_size": 14.6}}}, {"quantity": "segregation energy of the lowest state, in eV (negative where it's bound)", "methods_and_checks": ["r²SCAN forms and saddles in the DFT code, from a learned potential's search, with the other methods as single points on those structures, scaled to their own lattices. They're at 0 K, with one defect in a small periodic cell. Each migration barrier counts from the lowest state in its own cell, so a boundary that binds the mover can have a higher one than the crystal and still carry more. A migration barrier leaves out the cost of forming the defect. Antisites weren't sought beside a guest, while one of the host's own defects stands for any small group that was found with that atom less or more. Too few measurements could be compared to pass or fail our migration barriers in conducting compounds. The mean error of r²SCAN was 1.56 eV for 3 loosely measured activation energies of guests in films of TiN (205% of their size, with all of ours too high). Such measurements disagree widely, and a film may have open gaps between its grains. The perfect crystal's energy, from which a segregation energy counts, is corrected to a cell of 432 sites, by r²SCAN's change there, in every method. "], "members": [{"member": "Σ3 (112)[1-10] symmetric tilt boundary", "r²SCAN": -1.89, "PBEsol": -1.71, "RPBE": -1.53}, {"member": "Σ5 (310)[001] symmetric tilt boundary", "r²SCAN": -2.56, "PBEsol": -2.38, "RPBE": -2.14}, {"member": "Σ3 (111)[1-10] symmetric tilt boundary", "note": "For S in place of Rh, with one Rh vacancy, at the boundary: its route along [1-10] passes a form with an atom on another element's site, and such routes weren't sought systematically.", "r²SCAN": -1.8, "PBEsol": -1.79, "RPBE": -1.47}], "agreement": {"margin": 0.05, "all methods": {"on_each_member's_sign": {"agree": 3, "disagree": 0}, "on_each_pair's_order": {"agree": 2, "disagree": 1}}, "PBEsol against r²SCAN": {"on_each_member's_sign": {"agree": 3, "disagree": 0}, "on_each_pair's_order": {"agree": 2, "disagree": 1}, "mean_difference": 0.123, "mean_absolute_difference_as_percent_of_the_mean_size": 5.9, "mean_absolute_difference_in_changes_between_members_as_percent_of_their_mean_size": 22.4}, "RPBE against r²SCAN": {"on_each_member's_sign": {"agree": 3, "disagree": 0}, "on_each_pair's_order": {"agree": 3, "disagree": 0}, "mean_difference": 0.37, "mean_absolute_difference_as_percent_of_the_mean_size": 17.8, "mean_absolute_difference_in_changes_between_members_as_percent_of_their_mean_size": 11.8}}}, {"quantity": "migration barrier in the easiest direction less the perfect crystal's, in eV", "methods_and_checks": ["r²SCAN forms and saddles in the DFT code, from a learned potential's search, with the other methods as single points on those structures, scaled to their own lattices. They're at 0 K, with one defect in a small periodic cell. Each migration barrier counts from the lowest state in its own cell, so a boundary that binds the mover can have a higher one than the crystal and still carry more. A migration barrier leaves out the cost of forming the defect. Antisites weren't sought beside a guest, while one of the host's own defects stands for any small group that was found with that atom less or more. Too few measurements could be compared to pass or fail our migration barriers in conducting compounds. The mean error of r²SCAN was 1.56 eV for 3 loosely measured activation energies of guests in films of TiN (205% of their size, with all of ours too high). Such measurements disagree widely, and a film may have open gaps between its grains."], "members": [{"member": "Σ3 (112)[1-10] symmetric tilt boundary", "r²SCAN": -0.09, "PBEsol": -0.21, "RPBE": -0.17}, {"member": "Σ5 (310)[001] symmetric tilt boundary", "r²SCAN": -1.41, "PBEsol": -1.47, "RPBE": -1.27}, {"member": "Σ3 (111)[1-10] symmetric tilt boundary", "note": "For S in place of Rh, with one Rh vacancy, at the boundary: its route along [1-10] passes a form with an atom on another element's site, and such routes weren't sought systematically.", "r²SCAN": -1.66, "PBEsol": -1.62, "RPBE": -1.51}], "agreement": {"margin": 0.05, "all methods": {"on_each_member's_sign": {"agree": 3, "disagree": 0}, "on_each_pair's_order": {"agree": 3, "disagree": 0}}, "PBEsol against r²SCAN": {"on_each_member's_sign": {"agree": 3, "disagree": 0}, "on_each_pair's_order": {"agree": 3, "disagree": 0}, "mean_difference": -0.0467, "mean_absolute_difference_as_percent_of_the_mean_size": 7.0, "mean_absolute_difference_in_changes_between_members_as_percent_of_their_mean_size": 10.2}, "RPBE against r²SCAN": {"on_each_member's_sign": {"agree": 3, "disagree": 0}, "on_each_pair's_order": {"agree": 3, "disagree": 0}, "mean_difference": 0.07, "mean_absolute_difference_as_percent_of_the_mean_size": 11.7, "mean_absolute_difference_in_changes_between_members_as_percent_of_their_mean_size": 14.6}}}, {"quantity": "activation energy of that mover's dilute flux in the easiest direction less the perfect crystal's, in eV (with the segregation energy counted)", "methods_and_checks": ["r²SCAN forms and saddles in the DFT code, from a learned potential's search, with the other methods as single points on those structures, scaled to their own lattices. They're at 0 K, with one defect in a small periodic cell. Each migration barrier counts from the lowest state in its own cell, so a boundary that binds the mover can have a higher one than the crystal and still carry more. A migration barrier leaves out the cost of forming the defect. Antisites weren't sought beside a guest, while one of the host's own defects stands for any small group that was found with that atom less or more. Too few measurements could be compared to pass or fail our migration barriers in conducting compounds. The mean error of r²SCAN was 1.56 eV for 3 loosely measured activation energies of guests in films of TiN (205% of their size, with all of ours too high). Such measurements disagree widely, and a film may have open gaps between its grains. The perfect crystal's energy, from which a segregation energy counts, is corrected to a cell of 432 sites, by r²SCAN's change there, in every method. "], "members": [{"member": "Σ3 (112)[1-10] symmetric tilt boundary", "r²SCAN": -1.98, "PBEsol": -1.92, "RPBE": -1.71}, {"member": "Σ5 (310)[001] symmetric tilt boundary", "r²SCAN": -3.97, "PBEsol": -3.85, "RPBE": -3.42}, {"member": "Σ3 (111)[1-10] symmetric tilt boundary", "note": "For S in place of Rh, with one Rh vacancy, at the boundary: its route along [1-10] passes a form with an atom on another element's site, and such routes weren't sought systematically.", "r²SCAN": -3.46, "PBEsol": -3.42, "RPBE": -2.98}], "agreement": {"margin": 0.05, "all methods": {"on_each_member's_sign": {"agree": 3, "disagree": 0}, "on_each_pair's_order": {"agree": 3, "disagree": 0}}, "PBEsol against r²SCAN": {"on_each_member's_sign": {"agree": 3, "disagree": 0}, "on_each_pair's_order": {"agree": 3, "disagree": 0}, "mean_difference": 0.0733, "mean_absolute_difference_as_percent_of_the_mean_size": 2.3, "mean_absolute_difference_in_changes_between_members_as_percent_of_their_mean_size": 4.0}, "RPBE against r²SCAN": {"on_each_member's_sign": {"agree": 3, "disagree": 0}, "on_each_pair's_order": {"agree": 3, "disagree": 0}, "mean_difference": 0.433, "mean_absolute_difference_as_percent_of_the_mean_size": 13.8, "mean_absolute_difference_in_changes_between_members_as_percent_of_their_mean_size": 14.1}}}]}